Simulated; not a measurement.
{"formula": "CaB2S4", "space_group": "Cccm", "property": "effective masses", "method": {"name": "r²SCAN without spin–orbit coupling or phonons, as the bare bands' conductivity masses, averaged over each edge's carriers at 300 K", "program": "The DFT code and BoltzTraP2 26.3.1", "known_error": "In our tests against HSE06 with spin–orbit coupling, r²SCAN's mean masses were 8% off for the electrons of 12 semiconductors and 13% off for the holes of nine, which were mostly too light."}, "notes": ["A carrier's mass is the harmonic mean over directions.", "The distance to the next band is the least at one k-point, among the states within 0.1 eV of the edge.", "Coordinates of k are in the reciprocal axes of the conventional cell.", "The remaining notes are on the crystal's structure and ground state.", "The gap in r²SCAN is typically 20 to 30% too narrow, by our tests."], "structure": {"cell": {"a": 5.179, "b": 9.852, "c": 9.879}, "sites": [["Ca", "4a", 0, 0, 0.25], ["B", "8l", 0.0004, 0.2549, 0], ["S", "8k", 0.25, 0.25, 0.1454], ["S", "8l", 0.2427, 0.8955, 0]], "relaxed_in": "r²SCAN", "starting_structure": "a guess, made by putting other elements into another crystal's structure, and relaxing or resizing it with learned potentials"}, "values": {"electron_mass_mₑ": 0.6, "electron_masses_by_direction_mₑ": {"along c": 0.53, "along b": 0.6, "along a": 0.69}, "electron_density_of_states_mass_mₑ": 0.6, "effective_density_of_conduction_states_at_300_K_per_cm3": 1.2e+19, "conduction_bottom_at": "zone-boundary point k = (0, 1, 0)", "distance_to_the_next_conduction_band_eV": 0.83, "hole_mass_mₑ": 0.67, "hole_masses_by_direction_mₑ": {"along b": 0.43, "along a": 0.72, "along c": 1.4}, "hole_density_of_states_mass_mₑ": 1.5, "effective_density_of_valence_states_at_300_K_per_cm3": 4.6e+19, "valence_top_at": "Γ", "distance_to_the_next_valence_band_eV": 0.0}, "ground_state": {"method": "r²SCAN", "program": "dft", "energy_above_hull_meV_per_atom": 0, "magnetic_order": "none"}, "run_times": {"this_property": ["r²SCAN single point with band energies (14 atoms, 48 k-points, bands at 55 k-points): 15 s on 4 vCPUs (AMD EPYC).", "r²SCAN single point with band energies, 5 runs (14 atoms, 48 k-points): from 10 s (bands at 247 k-points) to 12 s (bands at 320 k-points) on 16 vCPUs (AMD EPYC), summing to 56 s.", "BoltzTraP2, band interpolation and Boltzmann transport (14 atoms, 4 bands, 593 irreducible k-points): 23 s on 4 vCPUs (Intel Xeon).", "Together these used 17 vCPU-minutes."]}}